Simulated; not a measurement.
{"material": "P4/nmm PrSF(001) on Pa-3 PtP₂(100)", "family": "junctions of semiconductors and insulators", "design": {"substrate": "PtP2", "film": "PrSF", "fit": 1}, "method": "One abrupt interface between two stoichiometric slabs in vacuum, at 0 K, with the film strained to the substrate. Indices are on the axes of each space group's standard setting. Each crystal was relaxed beforehand in r²SCAN+rVV10 in VASP. The learned potential PET-MAD ranked its faces and endings, and with D3 chose the arrangement, and but for magnetic metals and some other magnets set the film's thinning and inner displacements and each slab's far face, which DFT holds as they are. r²SCAN+rVV10 in our DFT code (PAW, 480 eV, dipole correction) relaxed up to 6 Å on each side of the interface, and the same atoms of each slab alone, for up to three pairs of endings. The values are those of the pair with the highest work of separation less the cost of its two cuts, which is the potential's less what the bare slabs gain in DFT. Band edges are those of the unstrained bulk crystals in HSE06, plus any spin–orbit shift from r²SCAN in VASP, lined up by the atoms' potentials in each slab's middle, and followed to the interface along any field there.", "check_against_measurements": {"summary": "The valence offsets were compared with published measurements on 103 pairs, whatever face was measured, and the conduction offsets on 40, many of them derived from measured gaps. They were 0.91 and 0.93 eV off (root mean square). Half of the valence offsets were within 0.38 eV, but 19 missed by over 1 eV, and the worst by 3.9 eV. Sorted afterwards, those with a face that is said to be made neutral by a partly filled plane, or with a warning of a field, did no better than predicting no change, and those with a gap of over 6 eV were about 1.2 eV off. The work and the dipole are unchecked. About a fifth of the library was added after this comparison: most of its magnets, ordered alloys and semimetals, every crystal of over 24 atoms, and those with Pr, Nd or a noble gas.", "properties": {"valence offset": {"bar": "missed, with a mean error in a change of 0.92 eV, against a bar of 0.35 and 1.76 for predicting no change", "least_change_taken_as_resolved": "0.95 eV"}, "conduction offset": {"bar": "missed, with a mean error in a change of 0.70 eV, against a bar of 0.35 and 1.42 for predicting no change", "least_change_taken_as_resolved": "0.95 eV"}}}, "warnings": ["The 4f electrons of Pr are held in the core, as for a trivalent atom, by pslibrary's PAW files with an added f projector that was set by agreement with VASP.", "In real PrSF, 4f levels can lie inside this gap, which may then be narrower, and neither code has them.", "Nothing tests how far the two crystals would react in time, or whether this interface could be grown. Other faces, endings or oxygen contents can give very different values."], "caution": "Some of these results are doubtful; see the notes after them.", "substrate": {"formula": "PtP2", "space_group": "Pa-3", "lattice_lengths_A": [5.713, 5.713, 5.713], "face": "(100)", "cells_in_the_ending": 1, "outer_planes_before_relaxing": "P₂, Pt₂ at 0.6 Å, P₂ at 1.3 Å, P₂ at 2.9 Å", "on_the_relaxed_bare_face": "each element's outermost atom lies at a depth of 0.0 Å for P and 0.7 Å for Pt", "hse06_gap_eV": 1.76, "r2scan_rvv10_gap_without_spin_orbit_coupling_eV": 1.41, "spin_orbit_coupling_included": true, "bare_ionisation_energy_eV": 6.15, "bare_electron_affinity_eV": 4.39}, "film": {"formula": "PrSF", "space_group": "P4/nmm", "lattice_lengths_A": [3.972, 3.972, 6.928], "face": "(001)", "cells_in_the_ending": 1, "outer_planes_before_relaxing": "S, Pr at 0.8 Å, F₂ at 2.4 Å", "on_the_relaxed_bare_face": "each element's outermost atom lies at a depth of 0.0 Å for S, 0.9 Å for Pr and 2.5 Å for F", "note": "The lattice lengths are the unstrained crystal's, and the bare levels the strained film's.", "hse06_gap_eV": 2.08, "r2scan_rvv10_gap_without_spin_orbit_coupling_eV": 1.63, "spin_orbit_coupling_included": true, "bare_ionisation_energy_eV": 6.88, "bare_electron_affinity_eV": 4.81}, "fit": "2 cells of PrSF(001) on 1 of PtP₂(100), with [1-10] along [010], in 32.6 Å² and 84 atoms; the film is strained by +1.7% and +1.7% in the plane and −1.8% along its normal", "values": {"valence_offset_eV": -1.69, "conduction_offset_eV": -1.37, "work_of_separation_J_per_m2": 1.61, "shortest_distance_across_A": 2.58, "interface_dipole_eV": -0.95, "alignment": "staggered (type II), with the lower conduction edge in PrSF and the higher valence edge in PtP₂"}, "standard_errors": {"valence_offset_eV": 0.2, "conduction_offset_eV": 0.2, "interface_dipole_eV": 0.2}, "definitions": {"valence_offset_eV": "The film's valence edge less the substrate's.", "conduction_offset_eV": "The film's conduction edge less the substrate's.", "work_of_separation_J_per_m2": "The energy to part the interface into two relaxed slabs, with the film still strained.", "shortest_distance_across_A": "The shortest distance between an atom of the substrate and one of the film.", "interface_dipole_eV": "How far joining raises the film's levels against the substrate's, from where a common vacuum level puts them.", "standard_errors": "Rough allowances for tied endings, a field in a slab, charge in r²SCAN's bands or a semimetal's gap on the k-mesh. They aren't statistical, and leave out the method's own error."}, "search": ["the learned potential PET-MAD, with D3's dispersion, relaxed 32 placings, and has a work of separation of 1.41 J/m² for this one", "PtP₂ ends, before relaxing and in one cell of its face, in P₂, Pt₂ at 0.6 Å, P₂ at 1.3 Å, P₂ at 2.9 Å", "PrSF ends, before relaxing and in one cell of its face, in S, Pr at 0.8 Å, F₂ at 2.4 Å", "the potential has no spin, and was given La in place of Pr"], "other_endings": [], "bonding": "shortest distance across 2.58 Å (S–Pt, the film's atom first); contacts within 1.17 times their covalent radii and 0.7 Å of both atoms' shortest: S–Pt 6.1 per nm² at 2.58 Å, Pr–P 6.1 per nm² at 2.92 Å", "structure": {"cell_A": [[5.713, 0.0, 0.0], [0.0, 5.713, 0.0], [0.0, 0.0, 56.0]], "symbols": "P P Pt Pt P P P P Pt Pt P P P P Pt Pt P P P P Pt Pt P P P P Pt Pt P P P P Pt Pt P P P P Pt Pt P P P P Pt Pt P P S Pr F F Pr S S Pr F F Pr S S Pr F F Pr S S Pr F F Pr S S Pr F F Pr S S Pr F F Pr S", "substrate_atoms": 48, "positions_from_the_learned_potential_A": [[3.55, 3.59, 7.08], [5.02, 0.73, 7.07], [5.67, 2.86, 7.76], [2.9, 0.0, 7.76], [2.22, 2.24, 8.18], [0.63, 5.1, 8.18], [3.49, 5.07, 9.9], [5.08, 2.22, 9.9], [0.0, 5.71, 10.51], [2.85, 2.85, 10.51], [2.22, 0.64, 11.12], [0.64, 3.49, 11.12], [3.48, 3.48, 12.73], [5.08, 0.63, 12.73], [0.0, 2.86, 13.35], [2.86, 0.0, 13.35], [2.23, 2.23, 13.98], [0.63, 5.08, 13.98], [3.48, 5.08, 15.58], [5.08, 2.23, 15.58], [0.0, 0.0, 16.21], [2.86, 2.86, 16.21], [2.23, 0.63, 16.84], [0.63, 3.48, 16.84], [3.48, 3.48, 18.44], [5.08, 0.63, 18.44], [0.0, 2.86, 19.07], [2.86, 0.0, 19.07], [2.23, 2.23, 19.69], [0.63, 5.08, 19.69], [3.48, 5.08, 21.29], [5.08, 2.23, 21.29], [0.0, 0.0, 21.92], [2.86, 2.86, 21.92], [2.23, 0.63, 22.55], [0.63, 3.48, 22.55], [3.49, 3.49, 24.15], [5.08, 0.63, 24.15], [5.71, 2.85, 24.77], [2.86, 5.71, 24.77], [2.24, 2.22, 25.39], [0.62, 5.08, 25.39], [3.5, 5.06, 26.99], [5.07, 2.2, 26.99], [0.04, 5.67, 27.57], [2.82, 2.81, 27.57], [2.25, 0.6, 28.19], [0.61, 3.46, 28.19], [0.01, 3.32, 48.93], [2.86, 3.31, 48.03], [1.44, 4.74, 46.41], [1.43, 1.88, 46.41], [5.71, 3.31, 44.81], [2.86, 3.31, 43.98], [0.0, 3.31, 41.91], [2.86, 3.31, 41.09], [1.43, 4.74, 39.54], [1.43, 1.88, 39.54], [5.71, 3.31, 37.99], [2.86, 3.31, 37.17], [0.0, 3.31, 35.1], [2.86, 3.31, 34.3], [1.43, 4.74, 32.63], [1.43, 1.88, 32.63], [0.01, 3.31, 31.09], [3.01, 3.32, 30.1], [2.86, 0.46, 48.93], [0.01, 0.45, 48.03], [4.29, 1.88, 46.41], [4.29, 4.73, 46.41], [2.85, 0.45, 44.81], [0.0, 0.45, 43.98], [2.86, 0.45, 41.91], [0.0, 0.45, 41.09], [4.28, 1.88, 39.54], [4.28, 4.74, 39.54], [2.86, 0.45, 37.99], [0.0, 0.45, 37.17], [2.86, 0.45, 35.1], [5.71, 0.45, 34.3], [4.29, 1.87, 32.67], [4.28, 4.73, 32.67], [2.84, 0.46, 31.09], [5.56, 0.46, 30.1]], "relaxed_positions_A": [[3.55, 3.59, 7.08], [5.02, 0.73, 7.07], [5.67, 2.86, 7.76], [2.9, 0.0, 7.76], [2.22, 2.24, 8.18], [0.63, 5.1, 8.18], [3.49, 5.07, 9.9], [5.08, 2.22, 9.9], [0.0, 5.71, 10.51], [2.85, 2.85, 10.51], [2.22, 0.64, 11.12], [0.64, 3.49, 11.12], [3.48, 3.48, 12.73], [5.08, 0.63, 12.73], [0.0, 2.86, 13.35], [2.86, 0.0, 13.35], [2.23, 2.23, 13.98], [0.63, 5.08, 13.98], [3.48, 5.08, 15.58], [5.08, 2.23, 15.58], [0.0, 0.0, 16.21], [2.86, 2.86, 16.21], [2.23, 0.63, 16.84], [0.63, 3.48, 16.84], [3.48, 3.48, 18.44], [5.08, 0.63, 18.44], [0.0, 2.86, 19.07], [2.86, 0.0, 19.07], [2.23, 2.23, 19.69], [0.63, 5.08, 19.69], [3.48, 5.08, 21.29], [5.08, 2.23, 21.29], [0.0, 0.0, 21.92], [2.86, 2.86, 21.92], [2.23, 0.63, 22.55], [0.63, 3.48, 22.55], [3.49, 3.49, 24.15], [5.08, 0.63, 24.15], [5.71, 2.85, 24.78], [2.86, 5.71, 24.78], [2.23, 2.22, 25.41], [0.63, 5.08, 25.41], [3.5, 5.06, 27.01], [5.07, 2.2, 27.01], [0.04, 5.67, 27.58], [2.81, 2.82, 27.58], [2.26, 0.61, 28.21], [0.6, 3.46, 28.21], [0.01, 3.3, 48.81], [2.86, 3.29, 47.91], [1.44, 4.72, 46.29], [1.43, 1.86, 46.3], [5.71, 3.29, 44.69], [2.86, 3.29, 43.86], [0.0, 3.29, 41.79], [2.86, 3.29, 40.97], [1.43, 4.72, 39.42], [1.43, 1.86, 39.42], [5.71, 3.29, 37.87], [2.86, 3.29, 37.05], [0.0, 3.29, 34.98], [2.87, 3.29, 34.17], [1.43, 4.72, 32.59], [1.42, 1.86, 32.59], [0.02, 3.3, 31.07], [3.0, 3.31, 30.11], [2.87, 0.44, 48.81], [0.01, 0.44, 47.91], [4.29, 1.86, 46.29], [4.29, 4.72, 46.3], [2.85, 0.43, 44.69], [0.0, 0.43, 43.86], [2.86, 0.43, 41.79], [0.0, 0.44, 40.97], [4.28, 1.86, 39.42], [4.28, 4.72, 39.42], [2.86, 0.43, 37.87], [0.0, 0.43, 37.05], [2.86, 0.43, 34.98], [5.7, 0.43, 34.17], [4.29, 1.86, 32.61], [4.28, 4.71, 32.61], [2.83, 0.44, 31.07], [5.57, 0.45, 30.11]], "largest_force_eV_per_A": 0.038}, "notes_on_the_results": {"warnings": ["Alone, the slab of PtP₂ has states deep in its gap, as a face that isn't fully reconstructed does. Its bare levels, the dipole and the work may therefore be far from a real surface's, and so may the line-up where the crystals hardly bond.", "In r²SCAN's narrower gaps the two crystals' bands overlap, so charge that passes between them may make the offsets too small."]}, "run_times": ["structure search with the learned potential PET-MAD and D3 (84 atoms): 190 s on 16 vCPUs (AMD EPYC).", "r²SCAN+rVV10 potentials and edges of a bulk crystal in our DFT code, 2 runs (6 to 12 atoms): 4 to 6 s each on 16 vCPUs (AMD EPYC, Intel Xeon).", "HSE06 band edges of a bulk crystal in our DFT code (12 atoms): 7 s on 16 vCPUs (AMD EPYC).", "HSE06 band edges of a bulk crystal in our DFT code (6 atoms): 21 s on 16 vCPUs (Intel Xeon).", "r²SCAN+rVV10 relaxation of a slab in our DFT code, 3 runs (36 to 84 atoms): 48 to 350 s each on 16 vCPUs (Intel Xeon).", "r²SCAN+rVV10 single point of a slab in our DFT code, 3 runs (36 to 84 atoms): 13 to 135 s each on 16 vCPUs (AMD EPYC, Intel Xeon)."]}